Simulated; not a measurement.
{"series": "A film of polar (Pca2₁) Hf₀.₅Zr₀.₅O₂ (111), 6 cation planes thick, at the polar bulk's lattice, between Ru(0001) electrodes, polarised upwards, with one added H atom", "what_changes": "the defect's depth, from the bottom", "about": "These values are gathered from the members' own records, and the series may have further members that aren't given here. A pair of members is compared in the methods that have both. The methods disagree on it if two put it in opposite orders, each by more than any stated margin, and it's otherwise too close to tell if one is within that margin. Signs are counted likewise. A percentage is null where the mean size is within the margin. Agreement between methods doesn't show that they're right.", "quantities": [{"quantity": "the energy to make the defect, in eV, against half of H₂", "methods_and_checks": ["Each is a shorted, periodic stack at 0 K, relaxed in r²SCAN+rVV10 in VASP from one domain, with interfaces that the learned potential PET-MAD proposed. The other methods are single points on that structure. The electrodes are strained onto the film, by amounts and in cells that can differ between members. An alloy is one ordered arrangement. A stack with an electrode of pure Fe, Co or Ni has collinear spin, and any other has no spin, even if it's magnetic. A defect can trade electrons with the electrodes, and a charged one is then a sheet of charge, which can cost more than a dilute one would. These energies have no measured values to be checked against. Faces of nearly the same energy can have very different barriers, and the search can miss a lower one. Between HfO₂, Hf₀.₅Zr₀.₅O₂ and ZrO₂ on one electrode, beyond the usual shift between those films, 30% of the barriers differed by over 0.25 eV (14% of their mean), and the worst by 2.5 eV, which can reverse the change on switching. So such a difference may come from the face that was found, and not from the film or electrode."], "members": [{"member": "in the bottom electrode", "note": "There is one in 45 Å², and the atom is -3.5 Å above the bottom cation plane.", "r²SCAN+rVV10": 0.22, "PBEsol": 0.02, "LDA": -0.16, "RPBE": 0.47}, {"member": "just above cation plane 1 (by its place in the cubic fluorite)", "note": "There is one in 45 Å², and the atom is 1.7 Å above the bottom cation plane.", "r²SCAN+rVV10": 0.58, "PBEsol": 0.39, "LDA": 0.25, "RPBE": 0.72}, {"member": "just under cation plane 2 (by its place in the cubic fluorite)", "note": "There is one in 45 Å², and the atom is 1.9 Å above the bottom cation plane.", "r²SCAN+rVV10": 0.54, "PBEsol": 0.35, "LDA": 0.21, "RPBE": 0.67}, {"member": "just under cation plane 3 (by its place in the cubic fluorite)", "note": "There is one in 45 Å², and the atom is 4.4 Å above the bottom cation plane.", "r²SCAN+rVV10": 0.92, "PBEsol": 0.76, "LDA": 0.63, "RPBE": 1.12}, {"member": "just above cation plane 4 (by its place in the cubic fluorite)", "note": "There is one in 45 Å², and the atom is 10.3 Å above the bottom cation plane.", "r²SCAN+rVV10": 0.74, "PBEsol": 0.57, "LDA": 0.42, "RPBE": 0.98}, {"member": "just above cation plane 5 (by its place in the cubic fluorite)", "note": "There is one in 45 Å², and the atom is 13.1 Å above the bottom cation plane.", "r²SCAN+rVV10": 0.53, "PBEsol": 0.36, "LDA": 0.19, "RPBE": 0.81}, {"member": "just under cation plane 6 (by its place in the cubic fluorite)", "note": "There is one in 45 Å², and the atom is 13.1 Å above the bottom cation plane.", "r²SCAN+rVV10": 0.53, "PBEsol": 0.36, "LDA": 0.19, "RPBE": 0.81}, {"member": "in the top electrode", "note": "There is one in 45 Å², and the atom is 18.2 Å above the bottom cation plane.", "r²SCAN+rVV10": 0.13, "PBEsol": -0.07, "LDA": -0.25, "RPBE": 0.39}], "agreement": {"margin": 0.05, "all methods": {"on_each_member's_sign": {"agree": 6, "disagree": 2}, "on_each_pair's_order": {"agree": 22, "disagree": 2, "too_close_to_tell": 4}}, "PBEsol against r²SCAN+rVV10": {"on_each_member's_sign": {"agree": 6, "disagree": 1, "too_close_to_tell": 1}, "on_each_pair's_order": {"agree": 22, "disagree": 0, "too_close_to_tell": 6}, "mean_difference": -0.181, "mean_absolute_difference_as_percent_of_the_mean_size": 34.6, "mean_absolute_difference_in_changes_between_members_as_percent_of_their_mean_size": 6.2}, "LDA against r²SCAN+rVV10": {"on_each_member's_sign": {"agree": 6, "disagree": 2}, "on_each_pair's_order": {"agree": 22, "disagree": 0, "too_close_to_tell": 6}, "mean_difference": -0.339, "mean_absolute_difference_as_percent_of_the_mean_size": 64.7, "mean_absolute_difference_in_changes_between_members_as_percent_of_their_mean_size": 11.7}, "RPBE against r²SCAN+rVV10": {"on_each_member's_sign": {"agree": 8, "disagree": 0}, "on_each_pair's_order": {"agree": 22, "disagree": 0, "too_close_to_tell": 6}, "mean_difference": 0.223, "mean_absolute_difference_as_percent_of_the_mean_size": 42.5, "mean_absolute_difference_in_changes_between_members_as_percent_of_their_mean_size": 23.4}}}]}